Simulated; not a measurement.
{"material": "P31c Si₃N₄(10-10) on Pmc2₁ AlInN₂(100) [wurtzite (11-20)]", "family": "junctions of semiconductors and insulators", "design": {"substrate": "AlInN2", "film": "Si3N4 P31c", "fit": 1}, "method": "One abrupt interface between two stoichiometric slabs in vacuum, at 0 K, with the film strained to the substrate. Indices are on the axes of each space group's standard setting. Each crystal was relaxed beforehand in r²SCAN+rVV10 in VASP. The learned potential PET-MAD ranked its faces and endings, and with D3 chose the arrangement, and but for magnetic metals and some other magnets set the film's thinning and inner displacements and each slab's far face, which DFT holds as they are. r²SCAN+rVV10 in our DFT code (PAW, 480 eV, dipole correction) relaxed up to 6 Å on each side of the interface, and the same atoms of each slab alone, for up to three pairs of endings. The values are those of the pair with the highest work of separation less the cost of its two cuts, which is the potential's less what the bare slabs gain in DFT. Band edges are those of the unstrained bulk crystals in HSE06, plus any spin–orbit shift from r²SCAN in VASP, lined up by the atoms' potentials in each slab's middle, and followed to the interface along any field there.", "check_against_measurements": {"summary": "The valence offsets were compared with published measurements on 103 pairs, whatever face was measured, and the conduction offsets on 40, many of them derived from measured gaps. They were 0.91 and 0.93 eV off (root mean square). Half of the valence offsets were within 0.38 eV, but 19 missed by over 1 eV, and the worst by 3.9 eV. Sorted afterwards, those with a face that is said to be made neutral by a partly filled plane, or with a warning of a field, did no better than predicting no change, and those with a gap of over 6 eV were about 1.2 eV off. The work and the dipole are unchecked. About a fifth of the library was added after this comparison: most of its magnets, ordered alloys and semimetals, every crystal of over 24 atoms, and those with Pr, Nd or a noble gas.", "properties": {"valence offset": {"bar": "missed, with a mean error in a change of 0.92 eV, against a bar of 0.35 and 1.76 for predicting no change", "least_change_taken_as_resolved": "0.95 eV"}, "conduction offset": {"bar": "missed, with a mean error in a change of 0.70 eV, against a bar of 0.35 and 1.42 for predicting no change", "least_change_taken_as_resolved": "0.95 eV"}}}, "warnings": ["Under this face, AlInN₂'s ordered cell has planes with unlike shares of In and Al, where a random alloy's are alike. So its bare levels and the values belong to this ordering and ending, and needn't be the alloy's.", "AlInN₂ is a small ordered cell, which stands for a crystal whose mixed atoms are usually disordered. Its gap and band edges may differ from a random one's by a few tenths of an eV.", "Only those faces of Si₃N₄ that have small cells were tried, so it may have one of lower energy.", "Nothing tests how far the two crystals would react in time, or whether this interface could be grown. Other faces, endings or oxygen contents can give very different values."], "caution": "Some of these results are doubtful; see the notes after them.", "substrate": {"formula": "AlInN2", "space_group": "Pmc2_1", "lattice_lengths_A": [3.288, 5.762, 5.368], "face": "(100)", "cells_in_the_ending": 1, "outer_planes_before_relaxing": "Al₂N₂, In₂N₂ at 1.6 Å", "on_the_relaxed_bare_face": "each element's outermost atom lies at a depth of 0.0 Å for N, 0.3 Å for Al and 1.6 Å for In", "hse06_gap_eV": 2.51, "r2scan_rvv10_gap_without_spin_orbit_coupling_eV": 1.75, "spin_orbit_coupling_included": true, "bare_ionisation_energy_eV": 6.79, "bare_electron_affinity_eV": 4.28}, "film": {"formula": "Si3N4", "space_group": "P31c", "lattice_lengths_A": [7.744, 7.744, 5.614], "face": "(10-10)", "cells_in_the_ending": 1, "outer_planes_before_relaxing": "N₂, Si₂N at 0.5 Å, Si at 1.1 Å, Si at 1.7 Å (the cut goes through a plane of N₄, and leaves it partly filled, with N₂)", "on_the_relaxed_bare_face": "each element's outermost atom lies at a depth of 0.0 Å for N and 0.7 Å for Si", "note": "The lattice lengths are the unstrained crystal's, and the bare levels the strained film's.", "hse06_gap_eV": 6.14, "r2scan_rvv10_gap_without_spin_orbit_coupling_eV": 5.31, "spin_orbit_coupling_included": false, "bare_ionisation_energy_eV": 9.43, "bare_electron_affinity_eV": 3.29}, "fit": "2 cells of Si₃N₄(10-10) on 3 of AlInN₂(100), with [0001] along [010], in 92.8 Å² and 312 atoms; the film is strained by +4.0% and +2.6% in the plane and −2.0% along its normal", "values": {"valence_offset_eV": -0.15, "conduction_offset_eV": 3.48, "work_of_separation_J_per_m2": 3.32, "shortest_distance_across_A": 1.75, "interface_dipole_eV": 2.49, "alignment": "between types I and II, as the two valence edges are nearly level"}, "standard_errors": {}, "definitions": {"valence_offset_eV": "The film's valence edge less the substrate's.", "conduction_offset_eV": "The film's conduction edge less the substrate's.", "work_of_separation_J_per_m2": "The energy to part the interface into two relaxed slabs, with the film still strained.", "shortest_distance_across_A": "The shortest distance between an atom of the substrate and one of the film.", "interface_dipole_eV": "How far joining raises the film's levels against the substrate's, from where a common vacuum level puts them."}, "search": ["the learned potential PET-MAD, with D3's dispersion, relaxed 64 placings of 4 pairs of endings, and has a work of separation of 3.33 J/m² for this one", "AlInN₂ ends, before relaxing and in one cell of its face, in Al₂N₂, In₂N₂ at 1.6 Å", "Si₃N₄ ends, before relaxing and in one cell of its face, in N₂, Si₂N at 0.5 Å, Si at 1.1 Å, Si at 1.7 Å (the cut goes through a plane of N₄, and leaves it partly filled, with N₂)", "AlInN₂'s indices are on its ordered cell's axes, and its (100) is the (11-20) face of its parent wurtzite"], "other_endings": ["in the same DFT with AlInN₂ ending in In₂N₂, Al₂N₂ at 1.6 Å and Si₃N₄ ending in Si, SiN at 0.7 Å, N₄ at 1.2 Å, Si at 1.7 Å (the cut goes through a plane of Si₂, and leaves it partly filled, with Si), which ranks 0.48 J/m² behind: valence offset −0.67 eV, conduction offset +2.96 eV, dipole +0.49 eV and work of separation 2.28 J/m², with a bare ionisation energy of 5.72 eV for AlInN₂, a bare ionisation energy of 6.87 eV for Si₃N₄ and Si–N nearest across (its joined cell's furthest atom, of Si, moved 1.08 Å; less sure, for states deep in a bare slab's gap)", "in the same DFT with Si₃N₄ ending in Si, SiN at 0.7 Å, N₄ at 1.2 Å, Si at 1.7 Å (the cut goes through a plane of Si₂, and leaves it partly filled, with Si), which ranks 1.10 J/m² behind: valence offset +0.26 eV, conduction offset +3.89 eV, dipole +0.33 eV and work of separation 1.66 J/m², with a bare ionisation energy of 6.87 eV for Si₃N₄ and Si–N nearest across (its joined cell's furthest atom, of Si, moved 1.03 Å; less sure, for states deep in a bare slab's gap)"], "bonding": "shortest distance across 1.75 Å (Si–N, the film's atom first); contacts within 1.17 times their covalent radii and 0.7 Å of both atoms' shortest: Si–N 5.4 per nm² at 1.75–1.89 Å, N–Al 6.5 per nm² at 1.82–1.93 Å, Si–Al 2.2 per nm² at 2.48–2.51 Å", "structure": {"cell_A": [[0.0, 5.762, 0.0], [-16.105, 0.0, 0.0], [0.0, 0.0, 51.84]], "symbols": "In In N N Al Al N N In In N N Al Al N N In In N N Al Al N N In In N N Al Al N N In In N N Al Al N N In In N N Al Al N N In In N N Al Al N N In In N N Al Al N N In In N N Al Al N N In In N N Al Al N N In In N N Al Al N N In In N N Al Al N N In In N N Al Al N N In In N N Al Al N N In In N N Al Al N N In In N N Al Al N N In In N N Al Al N N In In N N Al Al N N N N N Si Si Si Si N N N N N Si Si Si Si N N N N N Si Si Si Si N N N N N N Si Si Si Si N N N N N Si Si Si Si N N N N N Si Si Si Si N N N N N N Si Si Si Si N N N N N Si Si Si Si N N N N N Si Si Si Si N N N N N N Si Si Si Si N N N N N Si Si Si Si N N N N N Si Si Si Si N N N N N N Si Si Si Si N N N N N Si Si Si Si N N N N N Si Si Si Si N N N N N N Si Si Si Si N N N N N Si Si Si Si N N N N N Si Si Si Si N N N", "substrate_atoms": 144, "positions_from_the_learned_potential_A": [[-10.67, 4.85, 6.62], [-7.98, 0.91, 6.62], [-8.61, 4.69, 6.58], [-5.93, 1.07, 6.58], [-8.06, 3.81, 8.14], [-10.75, 1.95, 8.14], [-6.18, 3.65, 8.12], [-8.87, 2.11, 8.12], [-10.75, 4.75, 9.8], [-8.06, 1.01, 9.8], [-8.56, 4.67, 9.81], [-5.88, 1.1, 9.81], [-8.04, 3.81, 11.44], [-10.73, 1.96, 11.44], [-6.16, 3.65, 11.44], [-8.85, 2.11, 11.44], [-10.73, 4.75, 13.08], [-8.05, 1.01, 13.08], [-8.55, 4.67, 13.08], [-5.87, 1.09, 13.08], [-8.04, 3.81, 14.73], [-10.73, 1.96, 14.73], [-6.16, 3.65, 14.73], [-8.85, 2.11, 14.73], [-10.73, 4.75, 16.37], [-8.05, 1.01, 16.37], [-8.55, 4.67, 16.37], [-5.87, 1.09, 16.37], [-8.04, 3.81, 18.02], [-10.73, 1.96, 18.02], [-6.16, 3.65, 18.02], [-8.85, 2.11, 18.02], [-10.73, 4.75, 19.66], [-8.05, 1.01, 19.66], [-8.55, 4.67, 19.66], [-5.87, 1.09, 19.66], [-8.01, 3.79, 21.23], [-10.73, 2.02, 21.27], [-6.13, 3.66, 21.34], [-8.87, 2.13, 21.24], [-10.62, 4.86, 22.92], [-8.15, 1.08, 22.98], [-8.44, 4.75, 22.77], [-5.98, 1.12, 22.76], [-8.02, 3.9, 24.45], [-10.63, 2.13, 24.51], [-6.29, 3.4, 25.11], [-8.89, 2.37, 24.39], [-5.3, 4.85, 6.62], [-2.61, 0.91, 6.62], [-3.24, 4.69, 6.58], [-0.56, 1.07, 6.58], [-2.69, 3.81, 8.14], [-5.38, 1.95, 8.14], [-0.81, 3.65, 8.12], [-3.5, 2.11, 8.12], [-5.38, 4.75, 9.8], [-2.69, 1.01, 9.8], [-3.19, 4.67, 9.81], [-0.51, 1.1, 9.81], [-2.67, 3.81, 11.44], [-5.36, 1.96, 11.44], [-0.8, 3.65, 11.44], [-3.48, 2.11, 11.44], [-5.36, 4.75, 13.08], [-2.68, 1.01, 13.08], [-3.18, 4.67, 13.08], [-0.5, 1.09, 13.08], [-2.67, 3.81, 14.73], [-5.36, 1.96, 14.73], [-0.8, 3.65, 14.73], [-3.48, 2.11, 14.73], [-5.36, 4.75, 16.37], [-2.68, 1.01, 16.37], [-3.18, 4.67, 16.37], [-0.5, 1.09, 16.37], [-2.67, 3.81, 18.02], [-5.36, 1.96, 18.02], [-0.8, 3.65, 18.02], [-3.48, 2.11, 18.02], [-5.36, 4.75, 19.66], [-2.68, 1.01, 19.66], [-3.18, 4.67, 19.66], [-0.5, 1.09, 19.66], [-2.69, 3.74, 21.25], [-5.34, 1.96, 21.25], [-0.79, 3.69, 21.37], [-3.44, 2.01, 21.37], [-5.53, 4.81, 23.07], [-2.73, 0.81, 23.04], [-3.38, 4.51, 22.81], [-0.49, 1.11, 22.97], [-3.04, 3.51, 24.37], [-5.6, 1.85, 24.39], [-1.14, 3.52, 24.73], [-3.72, 1.81, 24.76], [-16.03, 4.85, 6.62], [-13.35, 0.91, 6.62], [-13.98, 4.69, 6.58], [-11.29, 1.07, 6.58], [-13.43, 3.81, 8.14], [-0.01, 1.95, 8.14], [-11.55, 3.65, 8.12], [-14.24, 2.11, 8.12], [-0.01, 4.75, 9.8], [-13.43, 1.01, 9.8], [-13.93, 4.67, 9.81], [-11.25, 1.1, 9.81], [-13.41, 3.81, 11.44], [-16.09, 1.96, 11.44], [-11.53, 3.65, 11.44], [-14.22, 2.11, 11.44], [-16.1, 4.75, 13.08], [-13.42, 1.01, 13.08], [-13.92, 4.67, 13.08], [-11.24, 1.09, 13.08], [-13.41, 3.81, 14.73], [-16.09, 1.96, 14.73], [-11.53, 3.65, 14.73], [-14.22, 2.11, 14.73], [-16.1, 4.75, 16.37], [-13.42, 1.01, 16.37], [-13.92, 4.67, 16.37], [-11.24, 1.09, 16.37], [-13.41, 3.81, 18.02], [-16.09, 1.96, 18.02], [-11.53, 3.65, 18.02], [-14.22, 2.11, 18.02], [-16.1, 4.75, 19.66], [-13.42, 1.01, 19.66], [-13.92, 4.67, 19.66], [-11.24, 1.09, 19.66], [-13.41, 3.82, 21.3], [-0.02, 1.96, 21.32], [-11.53, 3.73, 21.35], [-14.22, 2.1, 21.38], [-0.05, 4.72, 23.14], [-13.43, 0.99, 23.01], [-13.94, 4.66, 22.91], [-11.3, 1.21, 22.92], [-13.3, 4.14, 24.59], [-0.17, 1.93, 24.7], [-11.32, 3.98, 24.86], [-14.36, 2.77, 25.28], [-1.93, 3.4, 45.12], [-15.45, 2.05, 45.26], [-4.75, 3.18, 44.83], [-5.94, 2.16, 44.53], [-0.5, 2.96, 44.57], [-3.26, 3.3, 44.17], [-2.34, 0.38, 43.0], [-3.18, 1.81, 42.97], [-3.21, 4.69, 43.01], [-5.99, 1.31, 42.99], [-0.21, 3.07, 42.82], [-0.72, 0.22, 42.55], [-15.63, 1.54, 42.31], [-4.61, 1.57, 41.96], [-0.57, 4.36, 41.74], [-3.64, 4.41, 41.35], [-4.8, 3.12, 41.12], [-4.27, 0.22, 40.84], [-2.0, 4.14, 40.74], [-15.26, 1.73, 40.63], [-15.38, 4.6, 40.6], [-14.37, 3.21, 40.23], [-15.41, 0.32, 39.64], [-4.32, 0.34, 39.09], [-1.75, 4.45, 39.05], [-0.91, 0.25, 38.86], [-3.46, 4.64, 38.57], [-14.03, 3.21, 38.55], [-14.03, 0.33, 38.55], [-3.46, 1.76, 38.53], [-0.91, 3.12, 38.24], [-1.76, 1.57, 38.04], [-4.31, 3.22, 38.0], [-15.41, 3.2, 37.46], [-14.37, 0.34, 36.86], [-15.37, 1.73, 36.49], [-15.28, 4.63, 36.48], [-1.98, 1.24, 36.36], [-4.25, 3.09, 36.27], [-4.8, 0.23, 35.97], [-3.6, 1.53, 35.74], [-0.58, 1.53, 35.36], [-4.61, 4.42, 35.17], [-15.68, 4.41, 34.79], [-0.76, 3.11, 34.56], [-0.22, 0.21, 34.26], [-14.06, 4.12, 34.16], [-3.2, 1.75, 34.05], [-3.29, 4.61, 34.04], [-2.29, 3.22, 33.67], [-3.33, 0.32, 33.07], [-0.29, 0.34, 32.52], [-5.78, 4.45, 32.48], [-4.94, 0.25, 32.28], [-15.54, 4.64, 31.99], [-1.95, 3.21, 31.98], [-1.96, 0.33, 31.98], [-15.54, 1.76, 31.96], [-4.94, 3.12, 31.67], [-5.78, 1.57, 31.47], [-0.29, 3.22, 31.43], [-3.33, 3.22, 30.87], [-2.31, 0.33, 30.27], [-3.28, 1.75, 29.92], [-3.2, 4.62, 29.85], [-6.01, 1.33, 29.75], [-0.23, 3.04, 29.71], [-0.74, 0.18, 29.44], [-15.69, 1.48, 29.21], [-4.59, 1.62, 28.74], [-0.53, 4.36, 28.63], [-3.55, 4.46, 28.11], [-4.75, 3.14, 27.81], [-4.08, 0.34, 27.68], [-1.87, 4.18, 27.57], [-15.17, 1.57, 27.56], [-15.28, 4.43, 27.53], [-14.4, 3.01, 27.0], [-15.21, 0.12, 26.58], [-4.17, 0.48, 25.93], [-1.58, 4.74, 25.95], [-0.53, 0.34, 25.69], [-3.22, 4.93, 25.51], [-5.84, 0.42, 25.51], [-9.98, 3.4, 45.12], [-7.4, 2.05, 45.26], [-12.81, 3.18, 44.83], [-14.0, 2.16, 44.53], [-8.55, 2.96, 44.57], [-11.31, 3.3, 44.17], [-10.39, 0.38, 43.0], [-11.24, 1.81, 42.97], [-11.26, 4.69, 43.01], [-14.04, 1.31, 42.99], [-8.26, 3.07, 42.82], [-8.77, 0.22, 42.55], [-7.58, 1.54, 42.31], [-12.66, 1.57, 41.96], [-8.62, 4.36, 41.74], [-11.69, 4.41, 41.35], [-12.86, 3.12, 41.12], [-12.32, 0.22, 40.84], [-10.05, 4.14, 40.74], [-7.21, 1.73, 40.63], [-7.32, 4.6, 40.6], [-6.32, 3.21, 40.23], [-7.36, 0.32, 39.64], [-12.37, 0.34, 39.09], [-9.8, 4.45, 39.05], [-8.96, 0.25, 38.86], [-11.51, 4.64, 38.57], [-5.98, 3.21, 38.55], [-5.98, 0.33, 38.55], [-11.51, 1.76, 38.53], [-8.96, 3.12, 38.24], [-9.81, 1.57, 38.04], [-12.37, 3.22, 38.0], [-7.36, 3.2, 37.46], [-6.32, 0.34, 36.86], [-7.32, 1.73, 36.49], [-7.23, 4.63, 36.48], [-10.04, 1.24, 36.36], [-12.3, 3.09, 36.27], [-12.85, 0.23, 35.97], [-11.66, 1.53, 35.74], [-8.63, 1.53, 35.36], [-12.66, 4.42, 35.17], [-7.63, 4.41, 34.79], [-8.82, 3.11, 34.56], [-8.28, 0.21, 34.26], [-6.01, 4.12, 34.16], [-11.26, 1.75, 34.05], [-11.34, 4.61, 34.04], [-10.34, 3.22, 33.67], [-11.39, 0.32, 33.07], [-8.34, 0.34, 32.52], [-13.83, 4.45, 32.48], [-12.99, 0.25, 32.28], [-7.48, 4.64, 31.99], [-10.0, 3.21, 31.98], [-10.01, 0.33, 31.98], [-7.48, 1.76, 31.96], [-12.99, 3.12, 31.67], [-13.83, 1.57, 31.47], [-8.34, 3.22, 31.43], [-11.38, 3.18, 30.93], [-10.32, 0.31, 30.28], [-11.35, 1.71, 29.97], [-11.23, 4.58, 29.94], [-14.09, 1.24, 29.85], [-8.35, 3.1, 29.66], [-8.82, 0.25, 29.37], [-7.63, 1.58, 29.08], [-12.69, 1.5, 28.9], [-8.62, 4.45, 28.53], [-11.69, 4.33, 28.29], [-12.8, 2.97, 27.89], [-12.48, 0.09, 27.95], [-10.14, 4.31, 27.5], [-7.27, 1.76, 27.37], [-7.19, 4.62, 27.57], [-6.33, 3.25, 26.9], [-7.26, 0.23, 26.44], [-12.5, 0.59, 26.35], [-10.18, 5.04, 25.91], [-8.58, 5.36, 25.47], [-11.01, 0.84, 25.78], [-13.81, 5.73, 25.54]], "relaxed_positions_A": [[-10.67, 4.85, 6.62], [-7.98, 0.91, 6.62], [-8.61, 4.69, 6.58], [-5.93, 1.07, 6.58], [-8.06, 3.81, 8.14], [-10.75, 1.95, 8.14], [-6.18, 3.65, 8.12], [-8.87, 2.11, 8.12], [-10.75, 4.75, 9.8], [-8.06, 1.01, 9.8], [-8.56, 4.67, 9.81], [-5.88, 1.1, 9.81], [-8.04, 3.81, 11.44], [-10.73, 1.96, 11.44], [-6.16, 3.65, 11.44], [-8.85, 2.11, 11.44], [-10.73, 4.75, 13.08], [-8.05, 1.01, 13.08], [-8.55, 4.67, 13.08], [-5.87, 1.09, 13.08], [-8.04, 3.81, 14.73], [-10.73, 1.96, 14.73], [-6.16, 3.65, 14.73], [-8.85, 2.11, 14.73], [-10.73, 4.75, 16.37], [-8.05, 1.01, 16.37], [-8.55, 4.67, 16.37], [-5.87, 1.09, 16.37], [-8.04, 3.81, 18.02], [-10.73, 1.96, 18.02], [-6.16, 3.65, 18.02], [-8.85, 2.11, 18.02], [-10.73, 4.75, 19.66], [-8.05, 1.01, 19.66], [-8.55, 4.67, 19.66], [-5.87, 1.09, 19.66], [-8.02, 3.79, 21.24], [-10.74, 2.02, 21.28], [-6.13, 3.67, 21.35], [-8.88, 2.13, 21.24], [-10.63, 4.86, 22.94], [-8.14, 1.09, 22.99], [-8.45, 4.75, 22.76], [-5.97, 1.11, 22.76], [-8.03, 3.9, 24.46], [-10.62, 2.13, 24.53], [-6.28, 3.41, 25.1], [-8.88, 2.36, 24.41], [-5.3, 4.85, 6.62], [-2.61, 0.91, 6.62], [-3.24, 4.69, 6.58], [-0.56, 1.07, 6.58], [-2.69, 3.81, 8.14], [-5.38, 1.95, 8.14], [-0.81, 3.65, 8.12], [-3.5, 2.11, 8.12], [-5.38, 4.75, 9.8], [-2.69, 1.01, 9.8], [-3.19, 4.67, 9.81], [-0.51, 1.1, 9.81], [-2.67, 3.81, 11.44], [-5.36, 1.96, 11.44], [-0.8, 3.65, 11.44], [-3.48, 2.11, 11.44], [-5.36, 4.75, 13.08], [-2.68, 1.01, 13.08], [-3.18, 4.67, 13.08], [-0.5, 1.09, 13.08], [-2.67, 3.81, 14.73], [-5.36, 1.96, 14.73], [-0.8, 3.65, 14.73], [-3.48, 2.11, 14.73], [-5.36, 4.75, 16.37], [-2.68, 1.01, 16.37], [-3.18, 4.67, 16.37], [-0.5, 1.09, 16.37], [-2.67, 3.81, 18.02], [-5.36, 1.96, 18.02], [-0.8, 3.65, 18.02], [-3.48, 2.11, 18.02], [-5.36, 4.75, 19.66], [-2.68, 1.01, 19.66], [-3.18, 4.67, 19.66], [-0.5, 1.09, 19.66], [-2.7, 3.74, 21.26], [-5.34, 1.96, 21.25], [-0.79, 3.69, 21.37], [-3.44, 2.01, 21.37], [-5.53, 4.81, 23.09], [-2.73, 0.81, 23.05], [-3.38, 4.52, 22.8], [-0.5, 1.11, 22.97], [-3.03, 3.53, 24.37], [-5.6, 1.86, 24.4], [-1.14, 3.53, 24.73], [-3.72, 1.82, 24.76], [-16.03, 4.85, 6.62], [-13.35, 0.91, 6.62], [-13.98, 4.69, 6.58], [-11.29, 1.07, 6.58], [-13.43, 3.81, 8.14], [-0.01, 1.95, 8.14], [-11.55, 3.65, 8.12], [-14.24, 2.11, 8.12], [-0.01, 4.75, 9.8], [-13.43, 1.01, 9.8], [-13.93, 4.67, 9.81], [-11.25, 1.1, 9.81], [-13.41, 3.81, 11.44], [-16.09, 1.96, 11.44], [-11.53, 3.65, 11.44], [-14.22, 2.11, 11.44], [-16.1, 4.75, 13.08], [-13.42, 1.01, 13.08], [-13.92, 4.67, 13.08], [-11.24, 1.09, 13.08], [-13.41, 3.81, 14.73], [-16.09, 1.96, 14.73], [-11.53, 3.65, 14.73], [-14.22, 2.11, 14.73], [-16.1, 4.75, 16.37], [-13.42, 1.01, 16.37], [-13.92, 4.67, 16.37], [-11.24, 1.09, 16.37], [-13.41, 3.81, 18.02], [-16.09, 1.96, 18.02], [-11.53, 3.65, 18.02], [-14.22, 2.11, 18.02], [-16.1, 4.75, 19.66], [-13.42, 1.01, 19.66], [-13.92, 4.67, 19.66], [-11.24, 1.09, 19.66], [-13.42, 3.82, 21.31], [-0.02, 1.97, 21.33], [-11.53, 3.73, 21.35], [-14.22, 2.1, 21.38], [-0.05, 4.72, 23.15], [-13.44, 1.0, 23.04], [-13.95, 4.67, 22.91], [-11.31, 1.21, 22.92], [-13.29, 4.14, 24.6], [-0.17, 1.94, 24.71], [-11.32, 3.97, 24.86], [-14.38, 2.78, 25.28], [-1.93, 3.4, 45.14], [-15.46, 2.04, 45.28], [-4.76, 3.18, 44.85], [-5.95, 2.16, 44.55], [-0.5, 2.95, 44.59], [-3.26, 3.3, 44.19], [-2.34, 0.37, 43.02], [-3.19, 1.81, 42.99], [-3.21, 4.69, 43.03], [-5.99, 1.31, 43.01], [-0.21, 3.07, 42.83], [-0.72, 0.21, 42.57], [-15.63, 1.54, 42.33], [-4.61, 1.57, 41.98], [-0.57, 4.36, 41.75], [-3.64, 4.41, 41.37], [-4.81, 3.12, 41.13], [-4.28, 0.22, 40.86], [-2.0, 4.14, 40.76], [-15.26, 1.73, 40.65], [-15.38, 4.6, 40.62], [-14.37, 3.21, 40.25], [-15.42, 0.32, 39.66], [-4.32, 0.33, 39.11], [-1.76, 4.45, 39.07], [-0.91, 0.24, 38.88], [-3.46, 4.63, 38.59], [-14.03, 3.2, 38.57], [-14.04, 0.33, 38.57], [-3.46, 1.75, 38.55], [-0.91, 3.12, 38.26], [-1.76, 1.56, 38.06], [-4.32, 3.21, 38.02], [-15.41, 3.2, 37.48], [-14.38, 0.33, 36.88], [-15.37, 1.73, 36.51], [-15.28, 4.63, 36.49], [-1.99, 1.24, 36.38], [-4.25, 3.09, 36.29], [-4.8, 0.23, 35.99], [-3.61, 1.53, 35.76], [-0.58, 1.53, 35.37], [-4.61, 4.41, 35.19], [-15.68, 4.41, 34.81], [-0.77, 3.11, 34.57], [-0.23, 0.21, 34.27], [-14.07, 4.12, 34.18], [-3.21, 1.75, 34.07], [-3.29, 4.61, 34.06], [-2.3, 3.21, 33.69], [-3.34, 0.32, 33.09], [-0.29, 0.33, 32.54], [-5.78, 4.45, 32.5], [-4.94, 0.24, 32.3], [-15.54, 4.63, 32.01], [-1.95, 3.2, 32.0], [-1.96, 0.33, 32.0], [-15.54, 1.75, 31.98], [-4.94, 3.12, 31.69], [-5.78, 1.56, 31.49], [-0.29, 3.21, 31.45], [-3.34, 3.21, 30.89], [-2.31, 0.32, 30.29], [-3.29, 1.75, 29.93], [-3.19, 4.61, 29.86], [-6.02, 1.33, 29.76], [-0.24, 3.04, 29.72], [-0.75, 0.18, 29.45], [-15.69, 1.48, 29.22], [-4.59, 1.61, 28.75], [-0.54, 4.37, 28.64], [-3.55, 4.46, 28.13], [-4.74, 3.14, 27.81], [-4.09, 0.34, 27.68], [-1.88, 4.19, 27.57], [-15.18, 1.57, 27.57], [-15.29, 4.44, 27.53], [-14.41, 3.01, 27.01], [-15.21, 0.13, 26.6], [-4.17, 0.49, 25.95], [-1.57, 4.76, 25.95], [-0.52, 0.34, 25.69], [-3.2, 4.95, 25.49], [-5.84, 0.43, 25.52], [-9.98, 3.4, 45.14], [-7.4, 2.04, 45.28], [-12.81, 3.18, 44.85], [-14.0, 2.16, 44.55], [-8.55, 2.95, 44.59], [-11.32, 3.3, 44.19], [-10.4, 0.37, 43.02], [-11.24, 1.81, 42.99], [-11.26, 4.69, 43.03], [-14.04, 1.31, 43.01], [-8.26, 3.07, 42.83], [-8.77, 0.21, 42.57], [-7.58, 1.54, 42.33], [-12.66, 1.57, 41.98], [-8.63, 4.36, 41.75], [-11.69, 4.41, 41.37], [-12.86, 3.12, 41.13], [-12.33, 0.22, 40.86], [-10.05, 4.14, 40.76], [-7.21, 1.73, 40.65], [-7.33, 4.6, 40.62], [-6.32, 3.21, 40.25], [-7.36, 0.32, 39.66], [-12.37, 0.33, 39.11], [-9.81, 4.45, 39.07], [-8.96, 0.24, 38.88], [-11.51, 4.63, 38.59], [-5.98, 3.2, 38.57], [-5.98, 0.33, 38.57], [-11.51, 1.75, 38.55], [-8.97, 3.12, 38.26], [-9.81, 1.56, 38.06], [-12.37, 3.21, 38.02], [-7.36, 3.2, 37.48], [-6.32, 0.33, 36.88], [-7.32, 1.73, 36.51], [-7.23, 4.63, 36.49], [-10.04, 1.24, 36.38], [-12.3, 3.09, 36.29], [-12.85, 0.23, 35.99], [-11.66, 1.53, 35.76], [-8.64, 1.53, 35.37], [-12.67, 4.41, 35.19], [-7.63, 4.41, 34.81], [-8.82, 3.11, 34.57], [-8.28, 0.21, 34.27], [-6.01, 4.12, 34.18], [-11.26, 1.75, 34.07], [-11.34, 4.61, 34.06], [-10.35, 3.21, 33.69], [-11.39, 0.32, 33.09], [-8.34, 0.33, 32.54], [-13.83, 4.45, 32.5], [-12.99, 0.24, 32.3], [-7.49, 4.63, 32.01], [-10.01, 3.2, 32.0], [-10.01, 0.33, 32.0], [-7.49, 1.75, 31.98], [-12.99, 3.12, 31.69], [-13.84, 1.56, 31.49], [-8.34, 3.21, 31.45], [-11.38, 3.18, 30.95], [-10.32, 0.31, 30.29], [-11.35, 1.7, 29.99], [-11.22, 4.57, 29.95], [-14.09, 1.25, 29.86], [-8.35, 3.1, 29.68], [-8.82, 0.25, 29.38], [-7.64, 1.58, 29.09], [-12.69, 1.49, 28.92], [-8.63, 4.44, 28.55], [-11.68, 4.32, 28.3], [-12.8, 2.95, 27.89], [-12.48, 0.08, 27.96], [-10.13, 4.3, 27.51], [-7.27, 1.76, 27.38], [-7.21, 4.62, 27.56], [-6.33, 3.25, 26.91], [-7.27, 0.24, 26.45], [-12.5, 0.61, 26.38], [-10.18, 5.04, 25.92], [-8.58, 5.37, 25.46], [-11.01, 0.83, 25.79], [-13.8, 5.74, 25.55]], "largest_force_eV_per_A": 0.05}, "notes_on_the_results": {"warnings": ["Alone, the slab of Si₃N₄ has states deep in its gap, as a face that isn't fully reconstructed does. Its bare levels, the dipole and the work may therefore be far from a real surface's, and so may the line-up where the crystals hardly bond.", "The joined cell has rearranged, moving an atom of N in Si₃N₄ by 2.1 Å, and another search could end elsewhere."]}, "run_times": ["structure search with the learned potential PET-MAD and D3 (312 atoms): 1,583 s on 16 vCPUs (AMD EPYC).", "r²SCAN+rVV10 potentials and edges of a bulk crystal in our DFT code, 2 runs (8 to 28 atoms): 5 to 8 s each on 16 vCPUs (AMD EPYC).", "HSE06 band edges of a bulk crystal in our DFT code, 2 runs (8 to 28 atoms): 9 to 12 s each on 16 vCPUs (AMD EPYC).", "r²SCAN+rVV10 relaxation of a slab in our DFT code, 7 runs (144 to 312 atoms): 123 to 1,831 s each on 16 vCPUs (AMD EPYC).", "r²SCAN+rVV10 single point of a slab in our DFT code, 7 runs (144 to 312 atoms): 45 to 377 s each on 16 vCPUs (AMD EPYC, Intel Xeon)."]}